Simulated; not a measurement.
{"what": "One Ar atom of 25 eV hits bare α-Al₂O₃(0001), along the normal, as an ion from a plasma would", "aimed_at": "point 1 of an evenly scattered sequence", "series": "Other records change one of the energy, the projectile, the angle, the aim and the surface.", "method": "Born–Oppenheimer dynamics on r²SCAN forces from plane-wave PAW DFT in VASP, at a cutoff of 400 eV, with the PAW files Al_GW, O_GW_new and Ar_GW, the Γ point, Gaussian smearing of 0.08 eV and no dipole correction. Our script moved the atoms by velocity Verlet, with a varying time step. The slab was relaxed in r²SCAN, to forces of 0.03 eV/Å, and starts at rest, with no thermal or zero-point motion. The Ar arrives as a neutral atom with 25 eV far from the surface, and stands for an ion that has been neutralised on its way in. The atoms at the slab's back are on weak springs, with friction and a mass of at least 16 daltons, so that they take up the shock as a deep solid would. Atoms over 4.7 Å to the side of the first contact have a weaker friction, which takes up what would have spread sideways, unless the projectile has touched them or they're off their sites. Spin-polarised states are tried as atoms come loose. They're also tried every 70 steps while a bond is broken. If a trial's state is lower, and the atom or group that gains the moment is loose, that gets the difference back as motion, having been pulled back by too high a state. Otherwise the difference is lost. Whatever comes clear of the slab is taken out of the cell, and its energy is corrected for the rest of its way by calculating it and the slab apart. The run ends 60 fs after the last atom had 1 eV or was on its way out, or at a limit of time or steps. It goes on for up to 510 fs after the hardest collision while a halogen, or a projectile heavier than He, is driven in and most of the energy is potential, since it may then rebound. If a bond has changed, an atom other than H is over 2 Å from its place, or the slab has gained or lost an atom, it's then relaxed with its back held, which is a sudden quench.", "surface": "The slab was cut from the bulk crystal, with 4 Al–O₃–Al layers, of which the lowest is held. Its back is bare and relaxed. The cell is Al₅₆O₈₄, over 137 Å², and 6.8 Å thick. Here only 35 atoms count as its back, and the rest are free.", "known_errors": "This is one trajectory, and no yield or mean. The first collision changes smoothly with the aim and the energy, but what leaves and what damage stays can change wholly with a shift of a few tenths of an Å, as a real surface's vibrations would bring. The surface is undamaged, where one under a plasma is soon disordered. The electrons stay in their ground state, so an ion's neutralisation energy and any heating of the electrons are left out. Along the part of its path that lies no more than 1 Å outside the slab, Lindhard and Scharff's formula puts the projectile's loss to them at 0.3 eV (1% of its energy), which is only a rough guide for so slow an atom, and ignores the slab's gap, which should lessen it. The usual cells' sizes and frictions were tested with the learned potential NEP89 and a ZBL repulsion, on 780 impacts of Ar at 25 to 75 eV on 13 surfaces, against cells of about 800 to 1,500 atoms, which for the amorphous ones were wider but no deeper. The projectile's fate was the same in 97%, and the energy that it kept differed by a mean 0.4% of the impact's. Where either cell lost an atom off its top, both lost as many in about 70%. The counts of broken bonds differed by 28% of their mean. This sort of impact hasn't been checked against measurements.", "doubts": ["Some of these results are doubtful; see the notes after them."], "depths": "Depths count down from the host's top, which is the highest atom of its own elements in the slab at rest, outside any loose molecule, and are negative above that. Bonds are judged by distance.", "first_atoms_near_the_line_of_flight_in_r²SCAN": [{"atom": "O", "depth_Å": 0.14, "off_the_line_by_Å": 0.74, "bonded_to": "3 Al", "its_shortest_bond_Å": 1.69, "Bader_charge_e": -1.65}, {"atom": "Al", "depth_Å": 0.0, "off_the_line_by_Å": 1.36, "bonded_to": "3 O", "its_shortest_bond_Å": 1.69, "Bader_charge_e": 2.44}, {"atom": "Al", "depth_Å": 1.28, "off_the_line_by_Å": 1.39, "bonded_to": "6 O", "its_shortest_bond_Å": 1.89, "Bader_charge_e": 2.53}, {"atom": "O", "depth_Å": 2.28, "off_the_line_by_Å": 0.97, "bonded_to": "4 Al", "its_shortest_bond_Å": 1.86, "Bader_charge_e": -1.69}], "outcome_in_r²SCAN": "The Ar is reflected, and keeps 2.77 eV (11.1% of its energy). Nothing else leaves within 216 fs. No bond is left broken or new.", "the_trajectory_in_r²SCAN": {"fs": 216, "steps": 98, "the_projectile's_greatest_depth_Å": -0.52, "its_closest_approaches_Å": {"Al": 1.71, "O": 1.71}, "what_came_clear": [{"what": "Ar", "through": "the top", "clear_after_fs": 157, "kinetic_energy_far_away_eV": 2.77, "degrees_from_the_normal": 11, "turned_by_degrees": 169, "cost_of_the_rest_of_its_way_when_taken_out_eV": 0.02}], "greatest_kinetic_energy_of_one_of_the_slab's_atoms_eV": {"Al": {"in_the_trajectory": 2.1, "from_a_head-on_collision_of_two_free_atoms": 24.06}, "O": {"in_the_trajectory": 4.8, "from_a_head-on_collision_of_two_free_atoms": 20.42}}, "where_the_energy_is_at_the_end_eV": {"the_motion_of_all_that_left": 2.77, "the_motion_of_all_that_stayed": 7.42, "potential_energy": 8.36, "taken_up_by_friction": 6.95, "lost_by_the_total's_error": -0.51}, "some_steps": {"columns": ["fs", "the projectile's depth, Å", "its kinetic energy, eV", "its nearest atom, Å", "the slab's kinetic energy, eV", "the potential energy, eV"], "rows": [[1.2, -3.62, 25.03, "O 3.83", 0.0, -0.03], [7.1, -2.97, 25.05, "O 3.19", 0.0, -0.04], [13.0, -2.32, 24.75, "O 2.57", 0.0, 0.27], [18.9, -1.68, 22.07, "O 2.01", 0.17, 2.78], [26.5, -1.01, 10.05, "O 1.71", 4.0, 11.01], [43.7, -0.52, 0.76, "O 2.00", 8.99, 15.37], [72.0, -1.0, 1.81, "O 2.67", 7.55, 15.5], [90.6, -1.59, 2.41, "O 3.03", 8.51, 13.34], [109.1, -2.22, 2.66, "O 2.91", 11.74, 9.11], [126.5, -2.85, 2.79, "O 3.11", 10.73, 9.18], [142.9, -3.44, 2.8, "O 3.41", 9.83, 9.32], [185.5, null, null, null, 7.36, 9.79]]}}, "the_hardest_collision": {"about": "The step with the greatest force on the projectile, before anything had left. Its potential energy counts from the slab at rest and the projectile far away, and is a single point in each method on r²SCAN's structures.", "fs": 26.5, "depth_Å": -1.01, "nearest_atom": "O", "distance_Å": 1.71, "r²SCAN_force_eV_per_Å": 28.1, "the_projectile's_kinetic_energy_eV": 10.05, "potential_energy_eV": {"r²SCAN": 11.01, "r²SCAN+rVV10": 10.83, "PBEsol": 10.52, "RPBE": 11.73}, "the_methods'_spread": "1.21 eV, which is 5% of the impact's energy"}, "starting_structure": {"about": "36 atoms at and beneath the first contact, relaxed in r²SCAN. All places are in Cartesian Å, with x and y from the aim, and z from the host's top. The line of flight crosses x = y = 0 at z = 2.00.", "cell": [[12.576, 0.0, 0.0], [-6.288, 10.891, 0.0], [0.0, 0.0, 20.8]], "r²SCAN_gap_on_these_k-points_eV": 5.37, "atoms": ["Al 1.32 0.33 0.00", "Al -2.28 -2.78 0.00", "Al -3.18 1.89 0.00", "O 0.02 -0.74 -0.14", "O -1.60 1.30 -0.14", "O 1.04 1.99 -0.14", "O -2.56 -1.12 -0.14", "O 2.89 -0.26 -0.14", "O 1.94 -2.68 -0.14", "O -0.70 -3.37 -0.14", "O -0.88 3.93 -0.14", "O 3.61 2.37 -0.14", "O -4.47 0.82 -0.14", "Al 0.42 -2.26 -1.00", "Al -0.48 2.41 -1.00", "Al 4.01 0.85 -1.00", "Al -4.07 -0.71 -1.00", "Al -1.38 -0.19 -1.28", "Al 3.11 -1.74 -1.28", "Al 2.21 2.93 -1.28", "O -0.19 0.95 -2.28", "O 1.53 -1.28 -2.28", "O -0.99 -1.78 -2.28", "O 2.61 1.33 -2.28", "O -2.96 0.27 -2.28", "O 0.63 3.38 -2.28", "O -1.89 2.88 -2.28", "O 0.71 -3.72 -2.28", "O 4.30 -0.60 -2.28", "Al 1.32 0.33 -3.18", "Al -2.28 -2.78 -3.18", "Al -3.18 1.89 -3.18", "Al 0.42 -2.26 -3.59", "Al -0.48 2.41 -3.59", "O 0.20 -0.65 -4.48", "O 1.03 1.79 -4.48"]}, "notes_on_the_results": {"doubts": ["The total energy rose by up to 0.54 eV (2% of the impact's energy)."]}, "run_times": ["r²SCAN relaxation in VASP (140 atoms): 450 s on 32 vCPUs (AMD EPYC).", "single points of a free atom or molecule in VASP, in several spin states (r²SCAN) (1 atoms): 32 s on 16 vCPUs (AMD EPYC).", "a leg of a r²SCAN trajectory in VASP (141 atoms): 6,613 s on 32 vCPUs (AMD EPYC).", "single points in VASP (r²SCAN, r²SCAN+rVV10, PBEsol, RPBE), 2 runs (140 to 141 atoms): 216 to 341 s each on 32 vCPUs (AMD EPYC).", "single points of a free atom or molecule in VASP, in several spin states (r²SCAN, r²SCAN+rVV10, PBEsol, RPBE) (1 atoms): 54 s on 16 vCPUs (AMD EPYC).", "r²SCAN relaxation in VASP, after an impact (140 atoms): 1,007 s on 32 vCPUs (Intel Xeon).", "r²SCAN single point in VASP, with Bader's charges by critic2 (140 atoms): 150 s on 32 vCPUs (AMD EPYC)."]}